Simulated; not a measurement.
{"material": "Pnnm RuP₂(010) on P6₃mc GaN(11-20)", "family": "junctions of semiconductors and insulators", "design": {"substrate": "GaN", "film": "RuP2", "fit": 1}, "method": "One abrupt interface between two stoichiometric slabs in vacuum, at 0 K, with the film strained to the substrate. Indices are on the axes of each space group's standard setting. Each crystal was relaxed beforehand in r²SCAN+rVV10 in VASP. The learned potential PET-MAD ranked its faces and endings, and with D3 chose the arrangement, and but for magnetic metals and some other magnets set the film's thinning and inner displacements and each slab's far face, which DFT holds as they are. r²SCAN+rVV10 in our DFT code (PAW, 480 eV, dipole correction) relaxed up to 6 Å on each side of the interface, and the same atoms of each slab alone, for up to three pairs of endings. The values are those of the pair with the highest work of separation less the cost of its two cuts, which is the potential's less what the bare slabs gain in DFT. Band edges are those of the unstrained bulk crystals in HSE06, plus any spin–orbit shift from r²SCAN in VASP, lined up by the atoms' potentials in each slab's middle, and followed to the interface along any field there.", "check_against_measurements": {"summary": "The valence offsets were compared with published measurements on 103 pairs, whatever face was measured, and the conduction offsets on 40, many of them derived from measured gaps. They were 0.91 and 0.93 eV off (root mean square). Half of the valence offsets were within 0.38 eV, but 19 missed by over 1 eV, and the worst by 3.9 eV. Sorted afterwards, those with a face that is said to be made neutral by a partly filled plane, or with a warning of a field, did no better than predicting no change, and those with a gap of over 6 eV were about 1.2 eV off. The work and the dipole are unchecked. About a fifth of the library was added after this comparison: most of its magnets, ordered alloys and semimetals, every crystal of over 24 atoms, and those with Pr, Nd or a noble gas.", "properties": {"valence offset": {"bar": "missed, with a mean error in a change of 0.92 eV, against a bar of 0.35 and 1.76 for predicting no change", "least_change_taken_as_resolved": "0.95 eV"}, "conduction offset": {"bar": "missed, with a mean error in a change of 0.70 eV, against a bar of 0.35 and 1.42 for predicting no change", "least_change_taken_as_resolved": "0.95 eV"}}}, "warnings": ["Nothing tests how far the two crystals would react in time, or whether this interface could be grown. Other faces, endings or oxygen contents can give very different values."], "substrate": {"formula": "GaN", "space_group": "P6_3mc", "lattice_lengths_A": [3.182, 3.182, 5.183], "face": "(11-20)", "cells_in_the_ending": 1, "outer_planes_before_relaxing": "Ga₂N₂, Ga₂N₂ at 1.6 Å", "on_the_relaxed_bare_face": "each element's outermost atom lies at a depth of 0.0 Å for N and 0.2 Å for Ga", "hse06_gap_eV": 3.2, "r2scan_rvv10_gap_without_spin_orbit_coupling_eV": 2.32, "spin_orbit_coupling_included": true, "bare_ionisation_energy_eV": 6.62, "bare_electron_affinity_eV": 3.43}, "film": {"formula": "RuP2", "space_group": "Pnnm", "lattice_lengths_A": [5.105, 5.891, 2.889], "face": "(010)", "cells_in_the_ending": 1, "outer_planes_before_relaxing": "P, Ru at 0.7 Å, P at 1.5 Å, P at 2.9 Å", "on_the_relaxed_bare_face": "each element's outermost atom lies at a depth of 0.0 Å for P and 0.9 Å for Ru", "note": "The lattice lengths are the unstrained crystal's, and the bare levels the strained film's.", "hse06_gap_eV": 1.05, "r2scan_rvv10_gap_without_spin_orbit_coupling_eV": 0.61, "spin_orbit_coupling_included": true, "bare_ionisation_energy_eV": 6.2, "bare_electron_affinity_eV": 5.16}, "fit": "2 cells of RuP₂(010) on 1 of GaN(11-20), with [100] along [0001], in 28.6 Å² and 96 atoms; the film is strained by +1.5% and −4.6% in the plane and +0.1% along its normal", "values": {"valence_offset_eV": 0.87, "conduction_offset_eV": -1.28, "work_of_separation_J_per_m2": 2.08, "shortest_distance_across_A": 1.65, "interface_dipole_eV": 0.45, "alignment": "straddling (type I), with the lower conduction edge in RuP₂ and the higher valence edge in RuP₂"}, "standard_errors": {}, "definitions": {"valence_offset_eV": "The film's valence edge less the substrate's.", "conduction_offset_eV": "The film's conduction edge less the substrate's.", "work_of_separation_J_per_m2": "The energy to part the interface into two relaxed slabs, with the film still strained.", "shortest_distance_across_A": "The shortest distance between an atom of the substrate and one of the film.", "interface_dipole_eV": "How far joining raises the film's levels against the substrate's, from where a common vacuum level puts them."}, "search": ["the learned potential PET-MAD, with D3's dispersion, relaxed 32 placings, and has a work of separation of 2.24 J/m² for this one", "GaN ends, before relaxing and in one cell of its face, in Ga₂N₂, Ga₂N₂ at 1.6 Å", "RuP₂ ends, before relaxing and in one cell of its face, in P, Ru at 0.7 Å, P at 1.5 Å, P at 2.9 Å"], "other_endings": [], "bonding": "shortest distance across 1.65 Å (P–N, the film's atom first); contacts within 1.17 times their covalent radii and 0.7 Å of both atoms' shortest: P–N 3.5 per nm² at 1.65 Å, P–Ga 3.5 per nm² at 2.31 Å, Ru–N 3.5 per nm² at 2.41 Å, Ru–Ga 7.0 per nm² at 2.51–2.96 Å", "structure": {"cell_A": [[5.183, 0.0, 0.0], [0.0, 5.512, 0.0], [0.0, 0.0, 56.0]], "symbols": "Ga Ga N N Ga Ga N N Ga Ga N N Ga Ga N N Ga Ga N N Ga Ga N N Ga Ga N N Ga Ga N N Ga Ga N N Ga Ga N N Ga Ga N N Ga Ga N N P Ru P P Ru P P Ru P P Ru P P Ru P P Ru P P Ru P P Ru P P Ru P P Ru P P Ru P P Ru P P Ru P P Ru P P Ru P P Ru P", "substrate_atoms": 48, "positions_from_the_learned_potential_A": [[5.06, 0.73, 7.65], [2.46, 4.78, 7.65], [3.25, 0.93, 7.42], [0.66, 4.57, 7.42], [5.18, 3.65, 8.97], [2.59, 1.86, 8.97], [3.23, 3.68, 9.01], [0.64, 1.84, 9.01], [5.18, 0.91, 10.62], [2.59, 4.6, 10.62], [3.22, 0.93, 10.6], [0.63, 4.58, 10.6], [5.18, 3.67, 12.19], [2.59, 1.84, 12.19], [3.23, 3.67, 12.19], [0.64, 1.84, 12.19], [5.18, 0.92, 13.78], [2.59, 4.59, 13.78], [3.23, 0.92, 13.78], [0.64, 4.59, 13.78], [5.18, 3.67, 15.37], [2.59, 1.84, 15.37], [3.23, 3.67, 15.37], [0.64, 1.84, 15.37], [5.18, 0.92, 16.96], [2.59, 4.59, 16.96], [3.23, 0.92, 16.96], [0.64, 4.59, 16.96], [5.18, 3.67, 18.56], [2.59, 1.84, 18.56], [3.23, 3.67, 18.56], [0.64, 1.84, 18.56], [0.0, 0.92, 20.14], [2.59, 4.59, 20.14], [3.23, 0.91, 20.13], [0.64, 4.6, 20.15], [0.0, 3.68, 21.72], [2.58, 1.83, 21.68], [3.23, 3.66, 21.75], [0.63, 1.85, 21.74], [5.16, 0.98, 23.36], [2.6, 4.58, 23.31], [3.23, 0.88, 23.24], [0.66, 4.66, 23.29], [0.16, 3.77, 24.9], [2.48, 1.72, 24.76], [3.21, 3.55, 24.91], [0.62, 1.93, 24.89], [0.84, 2.17, 48.58], [2.6, 3.54, 47.72], [4.38, 2.16, 47.09], [1.81, 3.53, 45.63], [0.05, 2.16, 44.87], [3.49, 3.54, 44.14], [0.89, 2.16, 42.69], [2.65, 3.53, 41.94], [4.41, 2.16, 41.19], [1.81, 3.53, 39.75], [0.05, 2.15, 39.0], [3.48, 3.54, 38.25], [0.89, 2.16, 36.79], [2.65, 3.53, 36.05], [4.41, 2.16, 35.3], [1.81, 3.53, 33.85], [0.05, 2.15, 33.1], [3.48, 3.54, 32.35], [0.88, 2.16, 30.9], [2.65, 3.54, 30.14], [4.41, 2.15, 29.4], [1.75, 3.56, 27.96], [0.01, 2.15, 27.26], [3.46, 3.63, 26.58], [0.84, 4.93, 48.58], [2.6, 0.78, 47.72], [4.38, 4.92, 47.09], [1.81, 0.78, 45.63], [0.05, 4.91, 44.87], [3.49, 0.78, 44.14], [0.89, 4.91, 42.69], [2.65, 0.78, 41.94], [4.41, 4.92, 41.19], [1.81, 0.78, 39.75], [0.05, 4.91, 39.0], [3.48, 0.78, 38.25], [0.89, 4.91, 36.79], [2.65, 0.78, 36.05], [4.41, 4.92, 35.3], [1.81, 0.78, 33.85], [0.05, 4.91, 33.1], [3.48, 0.78, 32.35], [0.89, 4.91, 30.9], [2.63, 0.78, 30.18], [4.4, 4.92, 29.43], [1.76, 0.79, 28.02], [0.0, 4.93, 27.27], [3.42, 0.81, 26.65]], "relaxed_positions_A": [[5.06, 0.73, 7.65], [2.46, 4.78, 7.65], [3.25, 0.93, 7.42], [0.66, 4.57, 7.42], [5.18, 3.65, 8.97], [2.59, 1.86, 8.97], [3.23, 3.68, 9.01], [0.64, 1.84, 9.01], [5.18, 0.91, 10.62], [2.59, 4.6, 10.62], [3.22, 0.93, 10.6], [0.63, 4.58, 10.6], [5.18, 3.67, 12.19], [2.59, 1.84, 12.19], [3.23, 3.67, 12.19], [0.64, 1.84, 12.19], [5.18, 0.92, 13.78], [2.59, 4.59, 13.78], [3.23, 0.92, 13.78], [0.64, 4.59, 13.78], [5.18, 3.67, 15.37], [2.59, 1.84, 15.37], [3.23, 3.67, 15.37], [0.64, 1.84, 15.37], [5.18, 0.92, 16.96], [2.59, 4.59, 16.96], [3.23, 0.92, 16.96], [0.64, 4.59, 16.96], [5.18, 3.67, 18.56], [2.59, 1.84, 18.56], [3.23, 3.67, 18.56], [0.64, 1.84, 18.56], [0.0, 0.93, 20.15], [2.59, 4.59, 20.14], [3.23, 0.91, 20.13], [0.64, 4.6, 20.14], [0.02, 3.69, 21.75], [2.57, 1.83, 21.69], [3.25, 3.65, 21.73], [0.63, 1.86, 21.74], [5.14, 1.0, 23.39], [2.63, 4.59, 23.27], [3.22, 0.89, 23.25], [0.68, 4.69, 23.27], [0.6, 3.91, 25.04], [2.39, 1.64, 24.79], [2.86, 3.56, 24.99], [0.54, 1.96, 24.93], [0.79, 2.12, 48.64], [2.54, 3.49, 47.78], [4.32, 2.11, 47.15], [1.75, 3.48, 45.69], [-0.01, 2.11, 44.93], [3.43, 3.49, 44.21], [0.83, 2.11, 42.75], [2.59, 3.48, 42.01], [4.35, 2.11, 41.26], [1.76, 3.48, 39.81], [-0.0, 2.1, 39.06], [3.42, 3.49, 38.31], [0.83, 2.11, 36.86], [2.59, 3.48, 36.11], [4.35, 2.11, 35.36], [1.76, 3.48, 33.91], [-0.0, 2.1, 33.16], [3.42, 3.49, 32.41], [0.83, 2.11, 30.95], [2.6, 3.48, 30.19], [4.35, 2.1, 29.43], [1.73, 3.5, 28.0], [-0.04, 2.07, 27.27], [3.43, 3.58, 26.53], [0.79, 4.88, 48.64], [2.54, 0.73, 47.78], [4.32, 4.87, 47.15], [1.75, 0.73, 45.69], [-0.01, 4.86, 44.93], [3.43, 0.73, 44.21], [0.83, 4.86, 42.75], [2.59, 0.73, 42.01], [4.35, 4.87, 41.26], [1.76, 0.73, 39.81], [-0.0, 4.86, 39.06], [3.42, 0.73, 38.31], [0.83, 4.86, 36.86], [2.59, 0.73, 36.11], [4.35, 4.87, 35.36], [1.76, 0.73, 33.91], [-0.0, 4.86, 33.16], [3.42, 0.73, 32.41], [0.84, 4.85, 30.98], [2.57, 0.73, 30.23], [4.35, 4.87, 29.49], [1.71, 0.72, 28.06], [-0.04, 4.82, 27.29], [3.4, 0.73, 26.66]], "largest_force_eV_per_A": 0.072}, "run_times": ["structure search with the learned potential PET-MAD and D3 (96 atoms): 166 s on 16 vCPUs (AMD EPYC).", "r²SCAN+rVV10 potentials and edges of a bulk crystal in our DFT code, 2 runs (4 to 6 atoms): 6 s each on 16 vCPUs (AMD EPYC, Intel Xeon).", "HSE06 band edges of a bulk crystal in our DFT code, 2 runs (4 to 6 atoms): 5 to 9 s each on 16 vCPUs (AMD EPYC, Intel Xeon).", "r²SCAN+rVV10 relaxation of a slab in our DFT code, 3 runs (48 to 96 atoms): 69 to 861 s each on 16 vCPUs (Intel Xeon).", "r²SCAN+rVV10 single point of a slab in our DFT code, 3 runs (48 to 96 atoms): 20 to 120 s each on 16 vCPUs (AMD EPYC, Intel Xeon)."]}